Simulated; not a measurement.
{"formula": "Zr2Mn3Ga", "space_group": "P6_3/mmc", "property": "altermagnetism and spin splitting", "method": {"name": "r²SCAN", "program": "dft", "known_error": "Its classing of a given order agreed with a second analysis for all 137 antiferromagnets in our tests, so it is as sure as the calculated order and structure."}, "notes": ["In the calculated order, spins are parallel out to 2.60 Å, and opposed in 2/3 of the Mn–Mn pairs at 2.70 Å. The real crystal's pattern can be another.", "The remaining notes are on the crystal's structure and ground state.", "A non-collinear magnetic order, of which none was calculated, may be lower.", "r²SCAN can give a metal moments that are too large, or that the real one lacks, and can choose the wrong order.", "r²SCAN's large moments on Mn made several metals' volumes over 5% too large in our tests."], "caution": "The crystal's structure or ground state is in some doubt; see the notes after the results.", "structure": {"cell": {"a": 5.298, "c": 8.395}, "sites": [["Zr", "4f", "1/3", "2/3", 0.053], ["Mn", "6h", 0.8303, 0.6606, 0.25], ["Ga", "2a", 0, 0, 0]], "relaxed_in": "r²SCAN", "starting_structure": "a guess, made by putting other elements into another crystal's structure, and relaxing or resizing it with learned potentials"}, "values": {"is_altermagnet": false, "largest_spin_moment_within_a_sphere_μB": 3.47, "best_other_order_less_best_altermagnet_meV_per_magnetic_atom": -104}, "ground_state": {"method": "r²SCAN", "program": "dft", "energy_above_hull_meV_per_atom": 5, "magnetic_order": "antiferromagnetic"}, "notes_on_the_results": {"notes": ["It isn't an altermagnet, since a translation takes one spin's atoms to the other's, which makes the two spins' bands the same at every k-point. Of the orders that were searched, the best altermagnet lies 104 meV per Mn higher. That compares the best order of each sort on the structure and k-points of the search's rougher runs, and so leaves out what each gains by relaxing.", "The remaining notes are on the crystal's structure and ground state.", "In its magnetic order, a distortion strains the crystal by up to 0.2% and shifts atoms by up to 0.05 Å, which is averaged out in the structure that is given."]}}